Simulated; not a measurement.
{"series": "On bare β-Ga₂O₃(010), one Ga atom takes 3 Cl and then one NMe₃ after another", "what_changes": "their number", "about": "These values are gathered from the members' own records, and the series may have further members that aren't given here. A pair of members is compared in the methods that have both. The methods disagree on it if two put it in opposite orders, each by more than any stated margin, and it's otherwise too close to tell if one is within that margin. Signs are counted likewise. A percentage is null where the mean size is within the margin. Agreement between methods doesn't show that they're right.", "quantities": [{"quantity": "the energy to take up the last ligand, in eV", "methods_and_checks": ["A model of a step in thermal atomic layer etching. Materials and reagents are varied systematically, so this pair needn't be a known or workable etch. Each value is the energy of its equation's right side less the left, so a large positive one is a very unfavourable step. What isn't in square brackets is a gas. Each gas is the one written molecule, though some would condense or form dimers, as those of Al and Ga do strongly. Plane-wave PAW DFT, with no zero-point terms. Learned potentials proposed the structures, r²SCAN+rVV10 converged them, and any other method is a single point on those. RPBE has no dispersion term, so can put a state that dispersion binds, as it does a large adsorbed molecule, far too high. This sort of step hasn't been checked against measurements on surfaces. With two or more ligands on the atom, one search alone can miss a far lower form. "], "members": [{"member": "1", "note": "[Ga with 3 Cl, 3 H] + NMe₃ → [Ga with 3 Cl and 1 NMe₃, 3 H]. With 3 Cl, 1 of the surface's own O has changed site. That state's energy includes this, on which the methods can differ much. With 3 Cl, the Ga atom has moved 3.7 Å from its site, and is already partly removed. With 3 Cl and 1 NMe₃, 2 of the surface's own O have changed site. That state's energy includes this, on which the methods can differ much. With 3 Cl and 1 NMe₃, the Ga atom has moved 4.3 Å from its site, and is already partly removed. With 3 Cl and 1 NMe₃, a ligand is mainly bonded to a neighbouring Ga atom. NMe₃ is trimethylamine. By a learned potential, the surface with 3 Cl and 1 NMe₃ on its Ga atom and 3 H on its O atoms is metastable by about 0.9 eV. The whole face can rebuild to a lower form.", "r²SCAN+rVV10": -0.89, "HSE06-D3(BJ)": -0.8, "rev-vdW-DF2": -0.8, "RPBE": 0.06, "ωB97M-V": -0.94}, {"member": "2", "note": "[Ga with 3 Cl and 1 NMe₃, 3 H] + NMe₃ → [Ga with 3 Cl and 2 NMe₃, 3 H]. With 3 Cl and 1 NMe₃, 2 of the surface's own O have changed site. That state's energy includes this, on which the methods can differ much. With 3 Cl and 1 NMe₃, the Ga atom has moved 4.3 Å from its site, and is already partly removed. With 3 Cl and 1 NMe₃, a ligand is mainly bonded to a neighbouring Ga atom. With 3 Cl and 2 NMe₃, 1 of the surface's own O has changed site. That state's energy includes this, on which the methods can differ much. With 3 Cl and 2 NMe₃, the Ga atom has moved 3.2 Å from its site, and is already partly removed. With 3 Cl and 2 NMe₃, a ligand is mainly bonded to a neighbouring Ga atom. NMe₃ is trimethylamine. By a learned potential, the surface with 3 Cl and 2 NMe₃ on its Ga atom and 3 H on its O atoms is metastable by about 1.4 eV. The whole face can rebuild to a lower form.", "r²SCAN+rVV10": -0.2, "HSE06-D3(BJ)": -0.17, "rev-vdW-DF2": -0.16, "RPBE": 1.18, "ωB97M-V": -0.29}], "agreement": {"margin": 0.03, "all methods but RPBE": {"on_each_member's_sign": {"agree": 2, "disagree": 0}, "on_each_pair's_order": {"agree": 1, "disagree": 0}}, "all methods": {"on_each_member's_sign": {"agree": 0, "disagree": 2}, "on_each_pair's_order": {"agree": 1, "disagree": 0}}, "HSE06-D3(BJ) against r²SCAN+rVV10": {"on_each_member's_sign": {"agree": 2, "disagree": 0}, "on_each_pair's_order": {"agree": 1, "disagree": 0}, "mean_difference": 0.06, "mean_absolute_difference_as_percent_of_the_mean_size": 11.0, "mean_absolute_difference_in_changes_between_members_as_percent_of_their_mean_size": 8.7}, "rev-vdW-DF2 against r²SCAN+rVV10": {"on_each_member's_sign": {"agree": 2, "disagree": 0}, "on_each_pair's_order": {"agree": 1, "disagree": 0}, "mean_difference": 0.065, "mean_absolute_difference_as_percent_of_the_mean_size": 11.9, "mean_absolute_difference_in_changes_between_members_as_percent_of_their_mean_size": 7.2}, "ωB97M-V against r²SCAN+rVV10": {"on_each_member's_sign": {"agree": 2, "disagree": 0}, "on_each_pair's_order": {"agree": 1, "disagree": 0}, "mean_difference": -0.07, "mean_absolute_difference_as_percent_of_the_mean_size": 12.8, "mean_absolute_difference_in_changes_between_members_as_percent_of_their_mean_size": 5.8}, "RPBE against r²SCAN+rVV10": {"on_each_member's_sign": {"agree": 0, "disagree": 2}, "on_each_pair's_order": {"agree": 1, "disagree": 0}, "mean_difference": 1.17, "mean_absolute_difference_as_percent_of_the_mean_size": 213.8, "mean_absolute_difference_in_changes_between_members_as_percent_of_their_mean_size": 62.3}}}, {"quantity": "the energy for the atom to leave with its ligands, in eV", "methods_and_checks": ["A model of a step in thermal atomic layer etching. Materials and reagents are varied systematically, so this pair needn't be a known or workable etch. Each value is the energy of its equation's right side less the left, so a large positive one is a very unfavourable step. What isn't in square brackets is a gas. Each gas is the one written molecule, though some would condense or form dimers, as those of Al and Ga do strongly. Plane-wave PAW DFT, with no zero-point terms. Learned potentials proposed the structures, r²SCAN+rVV10 converged them, and any other method is a single point on those. RPBE has no dispersion term, so can put a state that dispersion binds, as it does a large adsorbed molecule, far too high. This sort of step hasn't been checked against measurements on surfaces. With two or more ligands on the atom, one search alone can miss a far lower form. "], "members": [{"member": "1", "note": "[Ga with 3 Cl and 1 NMe₃, 3 H] → [vacancy, 3 H] + GaCl₃(NMe₃). With 3 Cl and 1 NMe₃, 2 of the surface's own O have changed site. That state's energy includes this, on which the methods can differ much. With 3 Cl and 1 NMe₃, the Ga atom has moved 4.3 Å from its site, and is already partly removed. With 3 Cl and 1 NMe₃, a ligand is mainly bonded to a neighbouring Ga atom. Around the vacancy, 1 of the surface's own O has changed site. That state's energy includes this, on which the methods can differ much. By a learned potential, the surface with 3 Cl and 1 NMe₃ on its Ga atom and 3 H on its O atoms is metastable by about 0.9 eV. The whole face can rebuild to a lower form.", "r²SCAN+rVV10": 2.93, "HSE06-D3(BJ)": 2.92, "rev-vdW-DF2": 2.39, "RPBE": 0.63, "ωB97M-V": 2.89}, {"member": "2", "note": "[Ga with 3 Cl and 2 NMe₃, 3 H] → [vacancy, 3 H] + GaCl₃(NMe₃)₂. With 3 Cl and 2 NMe₃, 1 of the surface's own O has changed site. That state's energy includes this, on which the methods can differ much. With 3 Cl and 2 NMe₃, the Ga atom has moved 3.2 Å from its site, and is already partly removed. With 3 Cl and 2 NMe₃, a ligand is mainly bonded to a neighbouring Ga atom. Around the vacancy, 1 of the surface's own O has changed site. That state's energy includes this, on which the methods can differ much. By a learned potential, the surface with 3 Cl and 2 NMe₃ on its Ga atom and 3 H on its O atoms is metastable by about 1.4 eV. The whole face can rebuild to a lower form.", "r²SCAN+rVV10": 2.45, "HSE06-D3(BJ)": 2.49, "rev-vdW-DF2": 1.95, "RPBE": -0.52, "ωB97M-V": 2.49}], "agreement": {"margin": 0.03, "all methods but RPBE": {"on_each_member's_sign": {"agree": 2, "disagree": 0}, "on_each_pair's_order": {"agree": 1, "disagree": 0}}, "all methods": {"on_each_member's_sign": {"agree": 1, "disagree": 1}, "on_each_pair's_order": {"agree": 1, "disagree": 0}}, "HSE06-D3(BJ) against r²SCAN+rVV10": {"on_each_member's_sign": {"agree": 2, "disagree": 0}, "on_each_pair's_order": {"agree": 1, "disagree": 0}, "mean_difference": 0.015, "mean_absolute_difference_as_percent_of_the_mean_size": 0.9, "mean_absolute_difference_in_changes_between_members_as_percent_of_their_mean_size": 10.4}, "rev-vdW-DF2 against r²SCAN+rVV10": {"on_each_member's_sign": {"agree": 2, "disagree": 0}, "on_each_pair's_order": {"agree": 1, "disagree": 0}, "mean_difference": -0.52, "mean_absolute_difference_as_percent_of_the_mean_size": 19.3, "mean_absolute_difference_in_changes_between_members_as_percent_of_their_mean_size": 8.3}, "ωB97M-V against r²SCAN+rVV10": {"on_each_member's_sign": {"agree": 2, "disagree": 0}, "on_each_pair's_order": {"agree": 1, "disagree": 0}, "mean_difference": 0.0, "mean_absolute_difference_as_percent_of_the_mean_size": 1.5, "mean_absolute_difference_in_changes_between_members_as_percent_of_their_mean_size": 16.7}, "RPBE against r²SCAN+rVV10": {"on_each_member's_sign": {"agree": 1, "disagree": 1}, "on_each_pair's_order": {"agree": 1, "disagree": 0}, "mean_difference": -2.64, "mean_absolute_difference_as_percent_of_the_mean_size": 98.0, "mean_absolute_difference_in_changes_between_members_as_percent_of_their_mean_size": 139.6}}}, {"quantity": "the energy of the whole removal from this site, in eV", "methods_and_checks": ["A model of a step in thermal atomic layer etching. Materials and reagents are varied systematically, so this pair needn't be a known or workable etch. Each value is the energy of its equation's right side less the left, so a large positive one is a very unfavourable step. What isn't in square brackets is a gas. Each gas is the one written molecule, though some would condense or form dimers, as those of Al and Ga do strongly. Plane-wave PAW DFT, with no zero-point terms. Learned potentials proposed the structures, r²SCAN+rVV10 converged them, and any other method is a single point on those. RPBE has no dispersion term, so can put a state that dispersion binds, as it does a large adsorbed molecule, far too high. This sort of step hasn't been checked against measurements on surfaces. With two or more ligands on the atom, one search alone can miss a far lower form. "], "members": [{"member": "1", "note": "[surface] + 3 HCl + NMe₃ → [vacancy, 3 H] + GaCl₃(NMe₃). Around the vacancy, 1 of the surface's own O has changed site. That state's energy includes this, on which the methods can differ much. The whole face can rebuild to a lower form.", "r²SCAN+rVV10": -5.69, "HSE06-D3(BJ)": -5.66, "rev-vdW-DF2": -5.28, "RPBE": -4.98, "ωB97M-V": -5.64}, {"member": "2", "note": "[surface] + 3 HCl + 2 NMe₃ → [vacancy, 3 H] + GaCl₃(NMe₃)₂. Around the vacancy, 1 of the surface's own O has changed site. That state's energy includes this, on which the methods can differ much. The whole face can rebuild to a lower form.", "r²SCAN+rVV10": -6.38, "HSE06-D3(BJ)": -6.26, "rev-vdW-DF2": -5.88, "RPBE": -4.94, "ωB97M-V": -6.33}], "agreement": {"margin": 0.03, "all methods but RPBE": {"on_each_member's_sign": {"agree": 2, "disagree": 0}, "on_each_pair's_order": {"agree": 1, "disagree": 0}}, "all methods": {"on_each_member's_sign": {"agree": 2, "disagree": 0}, "on_each_pair's_order": {"agree": 0, "disagree": 1}}, "HSE06-D3(BJ) against r²SCAN+rVV10": {"on_each_member's_sign": {"agree": 2, "disagree": 0}, "on_each_pair's_order": {"agree": 1, "disagree": 0}, "mean_difference": 0.075, "mean_absolute_difference_as_percent_of_the_mean_size": 1.2, "mean_absolute_difference_in_changes_between_members_as_percent_of_their_mean_size": 13.0}, "rev-vdW-DF2 against r²SCAN+rVV10": {"on_each_member's_sign": {"agree": 2, "disagree": 0}, "on_each_pair's_order": {"agree": 1, "disagree": 0}, "mean_difference": 0.455, "mean_absolute_difference_as_percent_of_the_mean_size": 7.5, "mean_absolute_difference_in_changes_between_members_as_percent_of_their_mean_size": 13.0}, "ωB97M-V against r²SCAN+rVV10": {"on_each_member's_sign": {"agree": 2, "disagree": 0}, "on_each_pair's_order": {"agree": 1, "disagree": 0}, "mean_difference": 0.05, "mean_absolute_difference_as_percent_of_the_mean_size": 0.8, "mean_absolute_difference_in_changes_between_members_as_percent_of_their_mean_size": 0.0}, "RPBE against r²SCAN+rVV10": {"on_each_member's_sign": {"agree": 2, "disagree": 0}, "on_each_pair's_order": {"agree": 0, "disagree": 1}, "mean_difference": 1.07, "mean_absolute_difference_as_percent_of_the_mean_size": 17.8, "mean_absolute_difference_in_changes_between_members_as_percent_of_their_mean_size": 105.8}}}, {"quantity": "the energy of the whole removal from the bulk crystal, in eV", "methods_and_checks": ["A model of a step in thermal atomic layer etching. Materials and reagents are varied systematically, so this pair needn't be a known or workable etch. Each value is the energy of its equation's right side less the left, so a large positive one is a very unfavourable step. What isn't in square brackets is a gas. Each gas is the one written molecule, though some would condense or form dimers, as those of Al and Ga do strongly. Plane-wave PAW DFT, with no zero-point terms. Learned potentials proposed the structures, r²SCAN+rVV10 converged them, and any other method is a single point on those. RPBE has no dispersion term, so can put a state that dispersion binds, as it does a large adsorbed molecule, far too high. This sort of step hasn't been checked against measurements on surfaces. With two or more ligands on the atom, one search alone can miss a far lower form. "], "members": [{"member": "1", "note": "[Ga's share of the crystal] + 3 HCl + NMe₃ → GaCl₃(NMe₃) + 1.5 H₂O.", "r²SCAN+rVV10": -1.71, "HSE06-D3(BJ)": -1.78, "rev-vdW-DF2": -1.76, "RPBE": -2.06, "ωB97M-V": -1.7}, {"member": "2", "note": "[Ga's share of the crystal] + 3 HCl + 2 NMe₃ → GaCl₃(NMe₃)₂ + 1.5 H₂O.", "r²SCAN+rVV10": -2.4, "HSE06-D3(BJ)": -2.38, "rev-vdW-DF2": -2.36, "RPBE": -2.02, "ωB97M-V": -2.39}], "agreement": {"margin": 0.03, "all methods but RPBE": {"on_each_member's_sign": {"agree": 2, "disagree": 0}, "on_each_pair's_order": {"agree": 1, "disagree": 0}}, "all methods": {"on_each_member's_sign": {"agree": 2, "disagree": 0}, "on_each_pair's_order": {"agree": 0, "disagree": 1}}, "HSE06-D3(BJ) against r²SCAN+rVV10": {"on_each_member's_sign": {"agree": 2, "disagree": 0}, "on_each_pair's_order": {"agree": 1, "disagree": 0}, "mean_difference": -0.025, "mean_absolute_difference_as_percent_of_the_mean_size": 2.2, "mean_absolute_difference_in_changes_between_members_as_percent_of_their_mean_size": 13.0}, "rev-vdW-DF2 against r²SCAN+rVV10": {"on_each_member's_sign": {"agree": 2, "disagree": 0}, "on_each_pair's_order": {"agree": 1, "disagree": 0}, "mean_difference": -0.005, "mean_absolute_difference_as_percent_of_the_mean_size": 2.2, "mean_absolute_difference_in_changes_between_members_as_percent_of_their_mean_size": 13.0}, "ωB97M-V against r²SCAN+rVV10": {"on_each_member's_sign": {"agree": 2, "disagree": 0}, "on_each_pair's_order": {"agree": 1, "disagree": 0}, "mean_difference": 0.01, "mean_absolute_difference_as_percent_of_the_mean_size": 0.5, "mean_absolute_difference_in_changes_between_members_as_percent_of_their_mean_size": 0.0}, "RPBE against r²SCAN+rVV10": {"on_each_member's_sign": {"agree": 2, "disagree": 0}, "on_each_pair's_order": {"agree": 0, "disagree": 1}, "mean_difference": 0.015, "mean_absolute_difference_as_percent_of_the_mean_size": 17.8, "mean_absolute_difference_in_changes_between_members_as_percent_of_their_mean_size": 105.8}}}]}